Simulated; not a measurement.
{"material": "P4/mmm FePt(100) on P-3m1 GeSb₄Te₇(0001)", "family": "metals on semiconductors and insulators", "design": {"substrate": "GeSb4Te7", "film": "FePt", "fit": 1}, "method": "Our DFT code. r²SCAN+rVV10 with PAW at 480 eV and a dipole correction, on two stoichiometric slabs that meet at one interface, in vacuum. A metal's slab is about 12 Å thick, and another's about 18 to 22 Å, or less in the densest crystals. The learned potential PET-MAD, with D3, thins the strained film, relaxes each slab's far face, and searches the placings of a few stored endings. It moves a magnetic metal, and some other magnets, only as a whole, and those thin as a usual metal does. For up to three pairs of endings, DFT then relaxes up to 6 Å on each side of the interface, with the rest of the film rigid, and the same atoms of each slab alone. The values are those of the pair with the highest work of separation less the cost of its two cuts, which is the potential's less what the bare slabs gain in DFT. Band edges are the unstrained bulk crystals' in HSE06, plus spin–orbit shifts from r²SCAN in VASP where an element is as heavy as Cu (in a magnet, only with Se, Br, Te or I). They are lined up by the atoms' potentials in each slab's middle, and followed to the interface along any field there. Where a metal's carriers enter r²SCAN's own bands, they are read just behind the relaxed atoms. The crystals were relaxed once beforehand in VASP's r²SCAN+rVV10, and PET-MAD ranked their faces.", "check_against_measurements": {"summary": "The barriers were compared with published measurements on 249 pairs, whatever face was measured and with a pair's two barriers related by its measured gap, and were 0.45 eV off for electrons and 0.53 for holes (root mean square), with the largest misses on wide gaps. Their differences between two substrates under one metal beat predicting none, though for electrons only narrowly without the gaps of over 5 eV, but those between two metals on one substrate didn't: they were 0.44 eV off against 0.38, though 70% of those measured at 0.2 eV or more had the right sign. The works were compared with those of 62 pairs, mostly from liquid drops on ceramics or glass and then raised by 28% (the median by which the solid metals' calculated surface energies exceed their liquids' measured surface tensions), and were 0.76 J/m² too high on average, most of all on nitrides, SiC and diamond, and their differences were worse than predicting none (1.04 against 0.54 J/m²). The dipole is unchecked. Where two metals' barriers were calculated to differ by 0.65 eV or more, the measured difference was typically a third of that, so a ranking of metals is the calculation's, and may not hold in real contacts. The 25 electron barriers that were calculated at 0.6 eV or less, with 1.5 eV or more for holes, were 0.5 eV too low on average. About a fifth of the library was added after this comparison: most of its magnets, ordered alloys and semimetals, every crystal of over 24 atoms, and those with Pr, Nd or a noble gas. Eleven electron barriers with those metals, seven of them Cr's, were then 0.77 eV off, or 0.43 without Cr on BN, which was 2.2 eV too low. Three more were stopped unfinished.", "properties": {"electron barrier": {"bar": "missed, with an error in a change of substrate of 0.63 eV, against a bar of 0.40 and 1.31 for predicting no change", "least_change_taken_as_resolved": "0.65 eV"}, "hole barrier": {"bar": "missed, with an error in a change of substrate of 0.80 eV, against a bar of 0.40 and 1.71 for predicting no change", "least_change_taken_as_resolved": "0.8 eV"}}, "failed": {"a barrier's change between two metals on one substrate": "an error of 0.44 eV, against a bar of 0.40 and 0.38 for predicting no change", "work of separation": "an error in a change of 1.04 J/m², against a bar of 0.45 and 0.54 for predicting no change"}}, "known_limit": "Against measurements of liquid metals on crystals with a gap, this method's works of separation did worse than predicting no change. They are those of ideal, clean faces, and can be many times the measured ones, above all on diamond, SiC and nitrides.", "no_result": "The band edges of bulk GeSb₄Te₇ couldn't be calculated, so no DFT was run on the interface. The electrons did not reach self-consistency.", "run_times": ["structure search with the learned potential PET-MAD and D3 (108 atoms): 180 s on 16 vCPUs (AMD EPYC).", "r²SCAN+rVV10 potentials and edges of a bulk crystal in our DFT code (12 atoms): 17 s on 16 vCPUs (AMD EPYC).", "HSE06 band edges of a bulk crystal in our DFT code (12 atoms): 36 s on 16 vCPUs (AMD EPYC).", "a step, with no result: 393 s on 16 vCPUs (AMD EPYC)."]}